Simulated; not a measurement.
{"material": "Fd-3m La₂Hf₂O₇(110) on Pnma Sb₂S₃(100)", "family": "junctions of semiconductors and insulators", "design": {"substrate": "Sb2S3", "film": "La2Hf2O7", "fit": 1}, "method": "One abrupt interface between two stoichiometric slabs in vacuum, at 0 K, with the film strained to the substrate. Indices are on the axes of each space group's standard setting. Each crystal was relaxed beforehand in r²SCAN+rVV10 in VASP. The learned potential PET-MAD ranked its faces and endings, and with D3 chose the arrangement, and but for magnetic metals and some other magnets set the film's thinning and inner displacements and each slab's far face, which DFT holds as they are. r²SCAN+rVV10 in our DFT code (PAW, 480 eV, dipole correction) relaxed up to 6 Å on each side of the interface, and the same atoms of each slab alone, for up to three pairs of endings. The values are those of the pair with the highest work of separation less the cost of its two cuts, which is the potential's less what the bare slabs gain in DFT. Band edges are those of the unstrained bulk crystals in HSE06, plus any spin–orbit shift from r²SCAN in VASP, lined up by the atoms' potentials in each slab's middle, and followed to the interface along any field there.", "check_against_measurements": {"summary": "The valence offsets were compared with published measurements on 103 pairs, whatever face was measured, and the conduction offsets on 40, many of them derived from measured gaps. They were 0.91 and 0.93 eV off (root mean square). Half of the valence offsets were within 0.38 eV, but 19 missed by over 1 eV, and the worst by 3.9 eV. Sorted afterwards, those with a face that is said to be made neutral by a partly filled plane, or with a warning of a field, did no better than predicting no change, and those with a gap of over 6 eV were about 1.2 eV off. The work and the dipole are unchecked. About a fifth of the library was added after this comparison: most of its magnets, ordered alloys and semimetals, every crystal of over 24 atoms, and those with Pr, Nd or a noble gas.", "properties": {"valence offset": {"bar": "missed, with a mean error in a change of 0.92 eV, against a bar of 0.35 and 1.76 for predicting no change", "least_change_taken_as_resolved": "0.95 eV"}, "conduction offset": {"bar": "missed, with a mean error in a change of 0.70 eV, against a bar of 0.35 and 1.42 for predicting no change", "least_change_taken_as_resolved": "0.95 eV"}}}, "known_limit": "Our DFT code often warns that a k-mesh, which is shifted off Γ, lacks the crystal's symmetry. For 107 bulk crystals with that warning, the HSE06 gaps were within 0.1 eV of VASP's. Its effect on the slabs is untested.", "warnings": ["Nothing tests how far the two crystals would react in time, or whether this interface could be grown. Other faces, endings or oxygen contents can give very different values."], "caution": "Some of these results are doubtful; see the notes after them.", "substrate": {"formula": "Sb2S3", "space_group": "Pnma", "lattice_lengths_A": [11.443, 3.839, 11.22], "face": "(100)", "cells_in_the_ending": 1, "outer_planes_before_relaxing": "S, SbS at 0.8 Å, SbS at 1.9 Å, SbS at 2.8 Å", "on_the_relaxed_bare_face": "each element's outermost atom lies at a depth of 0.0 Å for S and 0.7 Å for Sb", "hse06_gap_eV": 1.78, "r2scan_rvv10_gap_without_spin_orbit_coupling_eV": 1.47, "spin_orbit_coupling_included": true, "bare_ionisation_energy_eV": 5.78, "bare_electron_affinity_eV": 4.0}, "film": {"formula": "La2Hf2O7", "space_group": "Fd-3m", "lattice_lengths_A": [10.736, 10.736, 10.736], "face": "(110)", "cells_in_the_ending": 1, "outer_planes_before_relaxing": "O₂, LaHf at 0.3 Å, O₂ at 0.7 Å, La₂Hf₂O₆ at 2.2 Å (the cut goes through a plane of O₄, and leaves it partly filled, with O₂)", "on_the_relaxed_bare_face": "each element's outermost atom lies at a depth of 0.0 Å for O, 0.2 Å for La and 0.3 Å for Hf", "note": "The lattice lengths are the unstrained crystal's, and the bare levels the strained film's.", "hse06_gap_eV": 5.9, "r2scan_rvv10_gap_without_spin_orbit_coupling_eV": 4.76, "spin_orbit_coupling_included": true, "bare_ionisation_energy_eV": 6.75, "bare_electron_affinity_eV": 0.85}, "fit": "1 cell of La₂Hf₂O₇(110) on 2 of Sb₂S₃(100), with [1-10] along [010], in 86.1 Å² and 190 atoms; the film is strained by +4.5% and +1.1% in the plane and −1.9% along its normal", "values": {"valence_offset_eV": -1.77, "conduction_offset_eV": 2.35, "work_of_separation_J_per_m2": 0.61, "shortest_distance_across_A": 2.11, "interface_dipole_eV": -0.8, "alignment": "straddling (type I), with the lower conduction edge in Sb₂S₃ and the higher valence edge in Sb₂S₃"}, "standard_errors": {}, "definitions": {"valence_offset_eV": "The film's valence edge less the substrate's.", "conduction_offset_eV": "The film's conduction edge less the substrate's.", "work_of_separation_J_per_m2": "The energy to part the interface into two relaxed slabs, with the film still strained.", "shortest_distance_across_A": "The shortest distance between an atom of the substrate and one of the film.", "interface_dipole_eV": "How far joining raises the film's levels against the substrate's, from where a common vacuum level puts them."}, "search": ["the learned potential PET-MAD, with D3's dispersion, relaxed 32 placings, and has a work of separation of 0.65 J/m² for this one", "Sb₂S₃ ends, before relaxing and in one cell of its face, in S, SbS at 0.8 Å, SbS at 1.9 Å, SbS at 2.8 Å", "La₂Hf₂O₇ ends, before relaxing and in one cell of its face, in O₂, LaHf at 0.3 Å, O₂ at 0.7 Å, La₂Hf₂O₆ at 2.2 Å (the cut goes through a plane of O₄, and leaves it partly filled, with O₂)"], "other_endings": [], "bonding": "shortest distance across 2.11 Å (O–Sb, the film's atom first); contacts within 1.17 times their covalent radii and 0.7 Å of both atoms' shortest: O–Sb 1.2 per nm² at 2.11 Å, Hf–S 1.2 per nm² at 3.01 Å, La–S 3.5 per nm² at 3.39–3.65 Å, La–Sb 2.3 per nm² at 3.58–3.59 Å, Hf–Sb 1.2 per nm² at 3.59 Å", "structure": {"cell_A": [[7.678, 0.0, 0.0], [0.0, 11.22, 0.0], [0.0, 0.0, 56.0]], "symbols": "S Sb S S Sb Sb S S Sb S S Sb S S Sb Sb S S Sb S S Sb S S Sb Sb S S Sb S S Sb S S Sb Sb S S Sb S S Sb S S Sb Sb S S Sb S S Sb S S Sb Sb S S Sb S S Sb S S Sb Sb S S Sb S S Sb S S Sb Sb S S Sb S O O La Hf O O La La Hf Hf O O O O O O O O O O La La Hf Hf O O O O La La Hf Hf O O O O O O O O O O La La Hf Hf O O O O La La Hf Hf O O O O O O O O O O La La Hf Hf O O O O La La Hf Hf O O O O O O O O O O La La Hf Hf O O O O La La Hf Hf O O O O O O O O La Hf O O", "substrate_atoms": 80, "positions_from_the_learned_potential_A": [[0.95, 2.08, 7.32], [2.87, 0.43, 8.01], [2.87, 4.95, 8.06], [0.96, 9.77, 9.14], [0.95, 3.83, 9.25], [2.87, 7.6, 10.0], [2.87, 1.31, 10.28], [0.95, 6.25, 11.03], [0.95, 10.8, 11.37], [2.87, 9.02, 12.05], [0.96, 3.47, 13.05], [2.88, 5.22, 13.7], [2.88, 0.68, 13.97], [0.96, 6.98, 14.82], [0.96, 1.95, 15.07], [2.88, 9.27, 15.72], [2.88, 4.24, 15.97], [0.96, 10.54, 16.82], [0.96, 6.0, 17.09], [2.88, 7.75, 17.74], [0.96, 2.14, 18.77], [2.88, 0.39, 19.42], [2.88, 4.93, 19.7], [0.96, 9.85, 20.54], [0.96, 3.66, 20.79], [2.88, 7.56, 21.44], [2.88, 1.37, 21.69], [0.96, 6.29, 22.54], [0.96, 10.83, 22.81], [2.88, 9.08, 23.46], [0.86, 3.47, 24.43], [3.06, 5.68, 25.35], [2.9, 0.77, 25.47], [1.06, 7.14, 26.4], [1.0, 2.03, 26.43], [2.98, 9.29, 27.43], [2.94, 4.09, 27.3], [0.92, 10.75, 28.44], [1.11, 6.32, 28.7], [2.81, 7.95, 29.54], [4.79, 2.08, 7.32], [6.71, 0.43, 8.01], [6.71, 4.95, 8.06], [4.79, 9.77, 9.14], [4.79, 3.83, 9.25], [6.71, 7.6, 10.0], [6.71, 1.31, 10.28], [4.79, 6.25, 11.03], [4.79, 10.8, 11.37], [6.71, 9.02, 12.05], [4.8, 3.47, 13.05], [6.72, 5.22, 13.7], [6.72, 0.68, 13.97], [4.8, 6.98, 14.82], [4.8, 1.95, 15.07], [6.72, 9.27, 15.72], [6.72, 4.24, 15.97], [4.8, 10.54, 16.82], [4.8, 6.0, 17.09], [6.72, 7.75, 17.74], [4.8, 2.14, 18.77], [6.72, 0.39, 19.42], [6.72, 4.93, 19.7], [4.8, 9.85, 20.54], [4.8, 3.66, 20.79], [6.72, 7.56, 21.44], [6.72, 1.37, 21.69], [4.8, 6.29, 22.54], [4.8, 10.83, 22.81], [6.72, 9.08, 23.46], [4.88, 3.55, 24.49], [6.79, 5.17, 25.06], [6.73, 0.62, 25.49], [4.77, 7.17, 26.35], [4.69, 2.18, 26.55], [6.78, 9.83, 27.07], [6.71, 4.37, 27.41], [4.88, 10.59, 28.47], [5.08, 5.84, 28.82], [6.82, 7.5, 29.62], [2.93, 1.58, 48.67], [6.35, 1.57, 48.68], [0.81, 2.99, 48.45], [4.64, 2.68, 48.34], [6.12, 4.22, 48.11], [3.17, 4.22, 48.11], [6.58, 0.06, 46.72], [2.7, 0.05, 46.73], [6.48, 5.45, 46.55], [2.81, 5.45, 46.55], [0.8, 1.66, 46.66], [4.64, 10.06, 46.59], [4.64, 6.35, 46.58], [0.81, 4.9, 46.83], [4.65, 1.94, 46.56], [0.8, 9.72, 46.68], [6.24, 4.2, 45.06], [6.95, 7.1, 45.32], [2.33, 7.1, 45.32], [3.05, 4.2, 45.06], [4.64, 8.42, 45.02], [0.8, 2.69, 44.66], [4.64, 2.76, 44.7], [0.8, 8.56, 44.95], [3.06, 1.48, 44.42], [2.35, 9.87, 44.43], [6.93, 9.87, 44.43], [6.22, 1.48, 44.41], [2.72, 5.66, 42.93], [6.56, 5.65, 42.93], [2.72, 0.04, 42.93], [6.56, 0.04, 42.93], [4.64, 7.04, 42.93], [0.8, 4.27, 42.93], [0.8, 0.92, 42.92], [4.64, 10.38, 42.93], [0.81, 7.56, 42.93], [4.64, 3.75, 42.93], [2.37, 9.86, 41.41], [3.08, 1.45, 41.41], [6.2, 1.45, 41.41], [6.92, 9.86, 41.4], [0.8, 2.85, 41.07], [4.64, 8.46, 41.07], [0.8, 8.46, 41.07], [4.64, 2.85, 41.07], [6.92, 7.06, 40.73], [6.2, 4.25, 40.73], [3.08, 4.25, 40.73], [2.37, 7.06, 40.72], [6.56, 0.05, 39.2], [2.72, 0.04, 39.2], [6.56, 5.65, 39.2], [2.72, 5.65, 39.2], [0.8, 1.43, 39.2], [4.64, 9.88, 39.2], [4.64, 6.53, 39.2], [0.8, 4.77, 39.21], [4.64, 1.95, 39.2], [0.8, 9.36, 39.2], [6.2, 4.25, 37.68], [6.92, 7.06, 37.68], [2.36, 7.06, 37.68], [3.08, 4.25, 37.68], [4.64, 8.46, 37.34], [0.8, 2.85, 37.34], [4.64, 2.85, 37.34], [0.81, 8.46, 37.34], [3.08, 1.45, 37.0], [2.37, 9.86, 37.0], [6.92, 9.86, 37.0], [6.21, 1.45, 37.0], [2.64, 5.78, 35.5], [6.55, 5.7, 35.52], [2.74, 11.22, 35.48], [6.55, 11.21, 35.48], [4.63, 7.06, 35.45], [0.78, 4.3, 35.5], [0.81, 0.91, 35.48], [4.64, 10.43, 35.57], [0.82, 7.58, 35.45], [4.7, 3.74, 35.49], [2.4, 9.82, 33.99], [3.08, 1.44, 34.0], [6.22, 1.44, 33.98], [6.89, 9.79, 34.03], [0.81, 2.67, 33.73], [4.65, 8.42, 33.38], [0.8, 8.57, 33.49], [4.66, 2.74, 33.73], [6.94, 7.08, 33.19], [6.24, 4.18, 33.28], [3.01, 4.19, 33.4], [2.31, 7.08, 33.16], [6.61, 0.04, 31.54], [2.68, 11.19, 31.63], [6.54, 5.56, 31.9], [2.79, 5.46, 31.93], [0.86, 1.58, 31.74], [4.67, 10.07, 31.87], [4.63, 6.35, 31.89], [0.8, 4.86, 31.58], [4.63, 1.93, 31.83], [0.78, 9.73, 31.8], [5.95, 4.46, 30.2], [3.21, 4.21, 30.41], [0.93, 2.92, 29.85], [4.61, 2.67, 30.06], [2.95, 1.6, 29.68], [6.43, 1.76, 29.78]], "relaxed_positions_A": [[0.95, 2.08, 7.32], [2.87, 0.43, 8.01], [2.87, 4.95, 8.06], [0.96, 9.77, 9.14], [0.95, 3.83, 9.25], [2.87, 7.6, 10.0], [2.87, 1.31, 10.28], [0.95, 6.25, 11.03], [0.95, 10.8, 11.37], [2.87, 9.02, 12.05], [0.96, 3.47, 13.05], [2.88, 5.22, 13.7], [2.88, 0.68, 13.97], [0.96, 6.98, 14.82], [0.96, 1.95, 15.07], [2.88, 9.27, 15.72], [2.88, 4.24, 15.97], [0.96, 10.54, 16.82], [0.96, 6.0, 17.09], [2.88, 7.75, 17.74], [0.96, 2.14, 18.77], [2.88, 0.39, 19.42], [2.88, 4.93, 19.7], [0.96, 9.85, 20.54], [0.96, 3.66, 20.79], [2.88, 7.56, 21.44], [2.88, 1.37, 21.69], [0.96, 6.29, 22.54], [0.96, 10.83, 22.81], [2.88, 9.08, 23.46], [0.84, 3.47, 24.44], [3.04, 5.64, 25.35], [2.89, 0.73, 25.47], [1.04, 7.11, 26.4], [0.98, 2.01, 26.4], [2.95, 9.34, 27.48], [2.92, 4.07, 27.32], [0.92, 10.76, 28.47], [1.09, 6.33, 28.71], [2.8, 7.95, 29.56], [4.79, 2.08, 7.32], [6.71, 0.43, 8.01], [6.71, 4.95, 8.06], [4.79, 9.77, 9.14], [4.79, 3.83, 9.25], [6.71, 7.6, 10.0], [6.71, 1.31, 10.28], [4.79, 6.25, 11.03], [4.79, 10.8, 11.37], [6.71, 9.02, 12.05], [4.8, 3.47, 13.05], [6.72, 5.22, 13.7], [6.72, 0.68, 13.97], [4.8, 6.98, 14.82], [4.8, 1.95, 15.07], [6.72, 9.27, 15.72], [6.72, 4.24, 15.97], [4.8, 10.54, 16.82], [4.8, 6.0, 17.09], [6.72, 7.75, 17.74], [4.8, 2.14, 18.77], [6.72, 0.39, 19.42], [6.72, 4.93, 19.7], [4.8, 9.85, 20.54], [4.8, 3.66, 20.79], [6.72, 7.56, 21.44], [6.72, 1.37, 21.69], [4.8, 6.29, 22.54], [4.8, 10.83, 22.81], [6.72, 9.08, 23.46], [4.87, 3.56, 24.5], [6.76, 5.22, 25.12], [6.72, 0.56, 25.49], [4.77, 7.11, 26.34], [4.66, 2.18, 26.54], [6.76, 9.8, 27.14], [6.7, 4.33, 27.44], [4.86, 10.63, 28.5], [5.06, 5.83, 28.88], [6.81, 7.52, 29.65], [2.94, 1.59, 48.71], [6.36, 1.58, 48.72], [0.82, 3.0, 48.49], [4.65, 2.7, 48.38], [6.13, 4.23, 48.15], [3.18, 4.23, 48.15], [6.59, 0.07, 46.76], [2.71, 0.06, 46.77], [6.49, 5.46, 46.59], [2.82, 5.46, 46.59], [0.81, 1.67, 46.7], [4.65, 10.07, 46.62], [4.65, 6.36, 46.62], [0.82, 4.91, 46.87], [4.66, 1.95, 46.6], [0.81, 9.73, 46.72], [6.25, 4.21, 45.1], [6.96, 7.11, 45.36], [2.34, 7.11, 45.36], [3.06, 4.21, 45.1], [4.65, 8.43, 45.06], [0.81, 2.7, 44.7], [4.65, 2.77, 44.74], [0.81, 8.57, 44.99], [3.07, 1.49, 44.46], [2.36, 9.88, 44.47], [6.94, 9.88, 44.47], [6.24, 1.49, 44.45], [2.73, 5.67, 42.97], [6.57, 5.67, 42.97], [2.73, 0.06, 42.97], [6.57, 0.05, 42.97], [4.65, 7.05, 42.97], [0.81, 4.28, 42.97], [0.82, 0.94, 42.96], [4.65, 10.4, 42.97], [0.82, 7.57, 42.97], [4.65, 3.76, 42.97], [2.38, 9.87, 41.44], [3.09, 1.46, 41.45], [6.21, 1.46, 41.45], [6.93, 9.87, 41.44], [0.81, 2.86, 41.11], [4.65, 8.47, 41.1], [0.81, 8.47, 41.1], [4.66, 2.86, 41.11], [6.93, 7.07, 40.77], [6.22, 4.26, 40.77], [3.09, 4.26, 40.77], [2.38, 7.08, 40.76], [6.57, 0.06, 39.24], [2.73, 0.06, 39.24], [6.57, 5.67, 39.24], [2.73, 5.66, 39.24], [0.82, 1.44, 39.24], [4.65, 9.89, 39.24], [4.65, 6.55, 39.24], [0.81, 4.79, 39.25], [4.65, 1.96, 39.24], [0.81, 9.37, 39.24], [6.22, 4.26, 37.72], [6.93, 7.07, 37.72], [2.38, 7.07, 37.72], [3.09, 4.26, 37.72], [4.65, 8.47, 37.38], [0.82, 2.86, 37.38], [4.65, 2.86, 37.38], [0.82, 8.47, 37.38], [3.09, 1.46, 37.04], [2.38, 9.87, 37.04], [6.93, 9.87, 37.04], [6.22, 1.47, 37.04], [2.65, 5.79, 35.56], [6.56, 5.7, 35.57], [2.75, 11.23, 35.53], [6.56, 11.22, 35.52], [4.64, 7.08, 35.48], [0.79, 4.31, 35.53], [0.82, 0.92, 35.51], [4.65, 10.45, 35.6], [0.84, 7.6, 35.48], [4.7, 3.76, 35.52], [2.41, 9.83, 34.02], [3.1, 1.45, 34.03], [6.23, 1.45, 34.0], [6.91, 9.81, 34.05], [0.82, 2.7, 33.76], [4.67, 8.44, 33.42], [0.82, 8.59, 33.52], [4.67, 2.76, 33.76], [6.96, 7.09, 33.21], [6.26, 4.2, 33.32], [3.03, 4.2, 33.43], [2.32, 7.09, 33.17], [6.62, 0.07, 31.63], [2.7, 11.23, 31.71], [6.55, 5.57, 31.94], [2.8, 5.48, 31.97], [0.88, 1.62, 31.76], [4.68, 10.09, 31.91], [4.65, 6.35, 31.91], [0.81, 4.88, 31.6], [4.63, 1.95, 31.86], [0.8, 9.77, 31.84], [5.96, 4.47, 30.23], [3.25, 4.25, 30.41], [0.94, 2.94, 29.87], [4.62, 2.69, 30.1], [2.97, 1.63, 29.68], [6.43, 1.78, 29.8]], "largest_force_eV_per_A": 0.046}, "notes_on_the_results": {"warnings": ["In the slab of La₂Hf₂O₇, the elements' potentials have shifted from the bulk's by amounts that differ by 0.34 eV, and their mean places its edges.", "La₂Hf₂O₇'s bare levels, and so the dipole, are those of its partly filled plane, and may be far from a real surface's. So may the line-up, where the crystals hardly bond."]}, "run_times": ["structure search with the learned potential PET-MAD and D3 (190 atoms): 767 s on 16 vCPUs (AMD EPYC).", "r²SCAN+rVV10 potentials and edges of a bulk crystal in our DFT code, 2 runs (20 to 22 atoms): 6 to 9 s each on 16 vCPUs (AMD EPYC).", "HSE06 band edges of a bulk crystal in our DFT code (20 atoms): 18 s on 16 vCPUs (AMD EPYC).", "HSE06 band edges of a bulk crystal in our DFT code (22 atoms): 20 s on 60 vCPUs (AMD EPYC).", "r²SCAN+rVV10 relaxation of a slab in our DFT code, 3 runs (80 to 190 atoms): 76 to 813 s each on 16 vCPUs (AMD EPYC, Intel Xeon).", "r²SCAN+rVV10 single point of a slab in our DFT code, 3 runs (80 to 190 atoms): 52 to 288 s each on 16 vCPUs (AMD EPYC)."]}